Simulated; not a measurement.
{"material": "R-3 CaMgC₂O₆(10-14) on P6₃mc AlN(10-10)", "family": "junctions of semiconductors and insulators", "design": {"substrate": "AlN", "film": "CaMgC2O6", "fit": 1}, "method": "One abrupt interface between two stoichiometric slabs in vacuum, at 0 K, with the film strained to the substrate. Indices are on the axes of each space group's standard setting. Each crystal was relaxed beforehand in r²SCAN+rVV10 in VASP. The learned potential PET-MAD ranked its faces and endings, and with D3 chose the arrangement, and but for magnetic metals and some other magnets set the film's thinning and inner displacements and each slab's far face, which DFT holds as they are. r²SCAN+rVV10 in our DFT code (PAW, 480 eV, dipole correction) relaxed up to 6 Å on each side of the interface, and the same atoms of each slab alone, for up to three pairs of endings. The values are those of the pair with the highest work of separation less the cost of its two cuts, which is the potential's less what the bare slabs gain in DFT. Band edges are those of the unstrained bulk crystals in HSE06, plus any spin–orbit shift from r²SCAN in VASP, lined up by the atoms' potentials in each slab's middle, and followed to the interface along any field there.", "check_against_measurements": {"summary": "The valence offsets were compared with published measurements on 103 pairs, whatever face was measured, and the conduction offsets on 40, many of them derived from measured gaps. They were 0.91 and 0.93 eV off (root mean square). Half of the valence offsets were within 0.38 eV, but 19 missed by over 1 eV, and the worst by 3.9 eV. Sorted afterwards, those with a face that is said to be made neutral by a partly filled plane, or with a warning of a field, did no better than predicting no change, and those with a gap of over 6 eV were about 1.2 eV off. The work and the dipole are unchecked. About a fifth of the library was added after this comparison: most of its magnets, ordered alloys and semimetals, every crystal of over 24 atoms, and those with Pr, Nd or a noble gas.", "properties": {"valence offset": {"bar": "missed, with a mean error in a change of 0.92 eV, against a bar of 0.35 and 1.76 for predicting no change", "least_change_taken_as_resolved": "0.95 eV"}, "conduction offset": {"bar": "missed, with a mean error in a change of 0.70 eV, against a bar of 0.35 and 1.42 for predicting no change", "least_change_taken_as_resolved": "0.95 eV"}}}, "known_limit": "Our DFT code often warns that a k-mesh, which is shifted off Γ, lacks the crystal's symmetry. For 107 bulk crystals with that warning, the HSE06 gaps were within 0.1 eV of VASP's. Its effect on the slabs is untested.", "warnings": ["Nothing tests how far the two crystals would react in time, or whether this interface could be grown. Other faces, endings or oxygen contents can give very different values."], "substrate": {"formula": "AlN", "space_group": "P6_3mc", "lattice_lengths_A": [3.102, 3.102, 4.972], "face": "(10-10)", "cells_in_the_ending": 1, "outer_planes_before_relaxing": "AlN, AlN at 0.9 Å, AlN at 2.7 Å", "on_the_relaxed_bare_face": "each element's outermost atom lies at a depth of 0.0 Å for N and 0.2 Å for Al", "hse06_gap_eV": 5.64, "r2scan_rvv10_gap_without_spin_orbit_coupling_eV": 4.88, "spin_orbit_coupling_included": false, "bare_ionisation_energy_eV": 6.85, "bare_electron_affinity_eV": 1.21}, "film": {"formula": "CaMgC2O6", "space_group": "R-3", "lattice_lengths_A": [4.799, 4.799, 15.788], "face": "(10-14)", "cells_in_the_ending": 1, "outer_planes_before_relaxing": "O₂, CaMgC₂O₂ at 0.9 Å, O₂ at 1.7 Å, O₂ at 3.0 Å", "on_the_relaxed_bare_face": "each element's outermost atom lies at a depth of 0.0 Å for O, 0.6 Å for C, 0.8 Å for Ca and 0.9 Å for Mg", "note": "The lattice lengths are the unstrained crystal's, and the bare levels the strained film's.", "hse06_gap_eV": 7.2, "r2scan_rvv10_gap_without_spin_orbit_coupling_eV": 5.84, "spin_orbit_coupling_included": false, "bare_ionisation_energy_eV": 7.96, "bare_electron_affinity_eV": 0.77}, "fit": "2 cells of CaMgC₂O₆(10-14) on 5 of AlN(10-10), with [1-210] along [0001], in 77.1 Å² and 280 atoms; the film is strained by +3.6% and +1.5% in the plane and −0.6% along its normal", "values": {"valence_offset_eV": -1.73, "conduction_offset_eV": -0.18, "work_of_separation_J_per_m2": 1.8, "shortest_distance_across_A": 1.82, "interface_dipole_eV": -0.62, "alignment": "staggered (type II), with the lower conduction edge in CaMgC₂O₆ and the higher valence edge in AlN"}, "standard_errors": {}, "definitions": {"valence_offset_eV": "The film's valence edge less the substrate's.", "conduction_offset_eV": "The film's conduction edge less the substrate's.", "work_of_separation_J_per_m2": "The energy to part the interface into two relaxed slabs, with the film still strained.", "shortest_distance_across_A": "The shortest distance between an atom of the substrate and one of the film.", "interface_dipole_eV": "How far joining raises the film's levels against the substrate's, from where a common vacuum level puts them."}, "search": ["the learned potential PET-MAD, with D3's dispersion, relaxed 32 placings, and has a work of separation of 1.84 J/m² for this one", "AlN ends, before relaxing and in one cell of its face, in AlN, AlN at 0.9 Å, AlN at 2.7 Å", "CaMgC₂O₆ ends, before relaxing and in one cell of its face, in O₂, CaMgC₂O₂ at 0.9 Å, O₂ at 1.7 Å, O₂ at 3.0 Å"], "other_endings": [], "bonding": "shortest distance across 1.82 Å (O–Al, the film's atom first); contacts within 1.17 times their covalent radii and 0.7 Å of both atoms' shortest: O–Al 5.2 per nm² at 1.82–1.89 Å, Mg–N 2.6 per nm² at 2.12–2.25 Å, Ca–N 3.9 per nm² at 2.43–2.74 Å, Ca–Al 1.3 per nm² at 3.12 Å", "structure": {"cell_A": [[0.0, 4.972, 0.0], [-15.508, 0.0, 0.0], [0.0, 0.0, 50.4]], "symbols": "Al N Al N Al N Al N Al N Al N Al N Al N Al N Al N Al N Al N Al N Al N Al N Al N Al N Al N Al N Al N Al N Al N Al N Al N Al N Al N Al N Al N Al N Al N Al N Al N Al N Al N Al N Al N Al N Al N Al N Al N Al N Al N Al N Al N Al N Al N Al N Al N Al N Al N Al N Al N Al N Al N Al N Al N Al N Al N Al N Al N Al N Al N Al N Al N Al N Al N Al N Al N Al N Al N O O C O Ca Mg O C O O O O C O Ca Mg O C O O O O C O Ca Mg O C O O O O C O Ca Mg O C O O O O C O Ca Mg O C O O O O C O Ca Mg O C O O O O C O Ca Mg O C O O O O C O Ca Mg O C O O O O C O Ca Mg O C O O O O C O Ca Mg O C O O O O C O Ca Mg O C O O O O C O Ca Mg O C O O O O C O Ca Mg O C O O O O C O Ca Mg O C O O", "substrate_atoms": 140, "positions_from_the_learned_potential_A": [[-9.31, 4.84, 6.89], [-9.31, 3.09, 6.69], [-10.86, 2.5, 7.46], [-10.86, 0.6, 7.52], [-10.86, 4.95, 9.37], [-10.86, 3.06, 9.33], [-12.41, 2.49, 10.21], [-12.41, 0.59, 10.22], [-9.3, 4.96, 12.01], [-9.3, 3.07, 12.01], [-10.86, 2.48, 12.91], [-10.86, 0.58, 12.91], [-10.86, 4.96, 14.7], [-10.86, 3.07, 14.7], [-12.41, 2.48, 15.59], [-12.41, 0.58, 15.59], [-9.3, 4.96, 17.38], [-9.3, 3.07, 17.38], [-10.86, 2.48, 18.28], [-10.86, 0.58, 18.28], [-10.85, 0.01, 20.09], [-10.86, 3.08, 20.07], [-12.4, 2.49, 20.98], [-12.39, 0.6, 21.0], [-9.26, 0.05, 22.8], [-9.28, 3.12, 22.75], [-10.83, 2.51, 23.57], [-10.78, 0.69, 23.69], [-6.21, 4.84, 6.89], [-6.2, 3.09, 6.69], [-7.75, 2.5, 7.46], [-7.76, 0.6, 7.52], [-7.76, 4.95, 9.37], [-7.76, 3.06, 9.33], [-9.31, 2.49, 10.21], [-9.31, 0.59, 10.22], [-6.2, 4.96, 12.01], [-6.2, 3.07, 12.01], [-7.75, 2.48, 12.91], [-7.75, 0.58, 12.91], [-7.75, 4.96, 14.7], [-7.75, 3.07, 14.7], [-9.3, 2.48, 15.59], [-9.3, 0.58, 15.59], [-6.2, 4.96, 17.38], [-6.2, 3.07, 17.38], [-7.75, 2.48, 18.28], [-7.75, 0.58, 18.28], [-7.76, 4.96, 20.06], [-7.76, 3.07, 20.05], [-9.3, 2.49, 20.95], [-9.3, 0.6, 20.96], [-6.21, 4.92, 22.69], [-6.16, 3.04, 22.66], [-7.7, 2.41, 23.45], [-7.69, 0.59, 23.59], [-3.1, 4.84, 6.89], [-3.1, 3.09, 6.69], [-4.65, 2.5, 7.46], [-4.65, 0.6, 7.52], [-4.65, 4.95, 9.37], [-4.65, 3.06, 9.33], [-6.2, 2.49, 10.21], [-6.2, 0.59, 10.22], [-3.1, 4.96, 12.01], [-3.1, 3.07, 12.01], [-4.65, 2.48, 12.91], [-4.65, 0.58, 12.91], [-4.65, 4.96, 14.7], [-4.65, 3.07, 14.7], [-6.2, 2.48, 15.59], [-6.2, 0.58, 15.59], [-3.1, 4.96, 17.38], [-3.1, 3.07, 17.38], [-4.65, 2.48, 18.28], [-4.65, 0.58, 18.28], [-4.64, 4.96, 20.06], [-4.64, 3.06, 20.04], [-6.2, 2.45, 20.9], [-6.2, 0.57, 20.89], [-3.16, 4.93, 22.81], [-3.13, 3.04, 22.72], [-4.67, 2.31, 23.51], [-4.71, 0.5, 23.58], [-0.0, 4.84, 6.89], [-0.0, 3.09, 6.69], [-1.55, 2.5, 7.46], [-1.55, 0.6, 7.52], [-1.55, 4.95, 9.37], [-1.55, 3.06, 9.33], [-3.1, 2.49, 10.21], [-3.1, 0.59, 10.22], [-0.0, 4.96, 12.01], [-0.0, 3.07, 12.01], [-1.55, 2.48, 12.91], [-1.55, 0.58, 12.91], [-1.55, 4.96, 14.7], [-1.55, 3.07, 14.7], [-3.1, 2.48, 15.59], [-3.1, 0.58, 15.59], [-0.0, 4.96, 17.38], [-0.0, 3.07, 17.38], [-1.55, 2.48, 18.28], [-1.55, 0.58, 18.28], [-1.54, 4.97, 20.08], [-1.55, 3.06, 20.07], [-3.11, 2.45, 20.92], [-3.09, 0.56, 20.97], [-15.5, 0.02, 22.84], [-0.04, 3.09, 22.77], [-1.6, 2.36, 23.39], [-1.6, 0.58, 23.71], [-12.41, 4.84, 6.89], [-12.41, 3.09, 6.69], [-13.96, 2.5, 7.46], [-13.96, 0.6, 7.52], [-13.96, 4.95, 9.37], [-13.96, 3.06, 9.33], [-0.0, 2.49, 10.21], [-0.0, 0.59, 10.22], [-12.41, 4.96, 12.01], [-12.41, 3.07, 12.01], [-13.96, 2.48, 12.91], [-13.96, 0.58, 12.91], [-13.96, 4.96, 14.7], [-13.96, 3.07, 14.7], [-15.51, 2.48, 15.59], [-15.51, 0.58, 15.59], [-12.41, 4.96, 17.38], [-12.41, 3.07, 17.38], [-13.96, 2.48, 18.28], [-13.96, 0.58, 18.28], [-13.94, 0.01, 20.1], [-13.95, 3.08, 20.08], [-15.51, 2.48, 20.94], [-0.0, 0.59, 21.0], [-12.36, 0.06, 22.86], [-12.41, 3.12, 22.78], [-13.97, 2.44, 23.54], [-13.95, 0.62, 23.67], [-7.67, 4.09, 43.71], [-11.5, 2.68, 43.56], [-6.72, 3.56, 43.07], [-10.88, 4.79, 43.06], [-8.75, 1.06, 42.91], [-12.58, 1.09, 42.83], [-6.59, 2.26, 43.01], [-10.78, 3.5, 42.91], [-5.88, 4.3, 42.4], [-9.88, 3.04, 42.09], [-12.29, 1.57, 40.9], [-8.43, 0.25, 40.76], [-11.38, 1.05, 40.16], [-7.76, 2.31, 40.19], [-13.42, 3.56, 40.15], [-9.54, 3.52, 40.14], [-11.3, 4.74, 40.06], [-7.68, 1.03, 40.05], [-10.6, 1.81, 39.49], [-6.83, 0.51, 39.24], [-9.22, 4.03, 38.18], [-13.07, 2.71, 37.96], [-8.35, 3.51, 37.38], [-12.53, 4.76, 37.29], [-10.37, 1.01, 37.29], [-6.49, 1.01, 37.29], [-8.21, 2.23, 37.28], [-12.38, 3.49, 37.2], [-7.67, 4.28, 36.62], [-11.52, 2.96, 36.39], [-6.16, 1.54, 35.34], [-10.02, 0.23, 35.11], [-13.05, 1.02, 34.53], [-9.47, 2.28, 34.45], [-7.31, 3.5, 34.44], [-11.19, 3.5, 34.44], [-12.91, 4.71, 34.44], [-9.32, 1.0, 34.36], [-12.36, 1.79, 33.77], [-8.46, 0.48, 33.55], [-10.86, 4.03, 32.5], [-6.96, 2.71, 32.27], [-9.99, 3.51, 31.69], [-6.41, 4.76, 31.6], [-12.01, 1.01, 31.6], [-8.13, 1.01, 31.6], [-9.85, 2.23, 31.59], [-6.26, 3.49, 31.51], [-9.31, 4.28, 30.93], [-13.15, 2.96, 30.7], [-7.77, 1.55, 29.63], [-11.9, 0.2, 29.43], [-6.94, 1.04, 28.79], [-11.04, 2.19, 28.92], [-8.96, 3.43, 28.75], [-12.78, 3.42, 28.83], [-6.82, 4.73, 28.69], [-11.05, 0.91, 28.78], [-6.27, 1.82, 28.01], [-10.2, 0.33, 28.02], [-12.26, 3.77, 26.92], [-8.88, 2.07, 26.48], [-11.69, 2.92, 26.17], [-8.5, 4.26, 26.44], [-13.81, 0.45, 26.09], [-10.17, 0.44, 25.84], [-11.84, 1.67, 26.27], [-8.27, 3.08, 26.03], [-10.91, 3.38, 25.24], [-7.31, 2.93, 25.17], [-15.42, 4.09, 43.71], [-3.74, 2.68, 43.56], [-14.48, 3.56, 43.07], [-3.12, 4.79, 43.06], [-1.0, 1.06, 42.91], [-4.82, 1.09, 42.83], [-14.34, 2.26, 43.01], [-3.03, 3.5, 42.91], [-13.63, 4.3, 42.4], [-2.13, 3.04, 42.09], [-4.54, 1.57, 40.9], [-0.67, 0.25, 40.76], [-3.63, 1.05, 40.16], [-0.01, 2.31, 40.19], [-5.67, 3.56, 40.15], [-1.78, 3.52, 40.14], [-3.54, 4.74, 40.06], [-15.44, 1.03, 40.05], [-2.84, 1.81, 39.49], [-14.58, 0.51, 39.24], [-1.46, 4.03, 38.18], [-5.32, 2.71, 37.96], [-0.6, 3.51, 37.38], [-4.77, 4.76, 37.29], [-2.61, 1.01, 37.29], [-14.25, 1.01, 37.29], [-0.46, 2.23, 37.28], [-4.62, 3.49, 37.2], [-15.42, 4.28, 36.62], [-3.76, 2.96, 36.39], [-13.91, 1.54, 35.34], [-2.26, 0.23, 35.11], [-5.29, 1.02, 34.53], [-1.71, 2.28, 34.45], [-15.06, 3.5, 34.44], [-3.43, 3.5, 34.44], [-5.16, 4.71, 34.44], [-1.57, 1.0, 34.36], [-4.61, 1.79, 33.77], [-0.7, 0.48, 33.55], [-3.1, 4.03, 32.5], [-14.71, 2.71, 32.27], [-2.24, 3.51, 31.69], [-14.16, 4.76, 31.6], [-4.25, 1.01, 31.6], [-0.38, 1.01, 31.6], [-2.1, 2.23, 31.59], [-14.02, 3.49, 31.51], [-1.55, 4.28, 30.93], [-5.4, 2.96, 30.7], [-0.1, 1.53, 29.64], [-3.95, 0.28, 29.33], [-14.71, 1.05, 28.84], [-3.33, 2.31, 28.62], [-1.21, 3.5, 28.74], [-5.11, 3.53, 28.72], [-14.59, 4.75, 28.67], [-3.22, 1.03, 28.57], [-14.01, 1.85, 28.13], [-2.32, 0.5, 27.8], [-4.73, 4.18, 26.78], [-0.45, 1.85, 26.07], [-4.08, 3.46, 25.94], [-0.31, 4.05, 26.4], [-6.41, 0.59, 25.76], [-1.81, 0.35, 25.8], [-4.7, 2.51, 25.33], [-15.37, 2.96, 25.92], [-2.85, 3.63, 25.68], [-14.23, 3.0, 25.3]], "relaxed_positions_A": [[-9.31, 4.84, 6.89], [-9.31, 3.09, 6.69], [-10.86, 2.5, 7.46], [-10.86, 0.6, 7.52], [-10.86, 4.95, 9.37], [-10.86, 3.06, 9.33], [-12.41, 2.49, 10.21], [-12.41, 0.59, 10.22], [-9.3, 4.96, 12.01], [-9.3, 3.07, 12.01], [-10.86, 2.48, 12.91], [-10.86, 0.58, 12.91], [-10.86, 4.96, 14.7], [-10.86, 3.07, 14.7], [-12.41, 2.48, 15.59], [-12.41, 0.58, 15.59], [-9.3, 4.96, 17.38], [-9.3, 3.07, 17.38], [-10.86, 2.48, 18.28], [-10.86, 0.58, 18.28], [-10.86, 0.01, 20.09], [-10.86, 3.08, 20.08], [-12.4, 2.5, 20.98], [-12.4, 0.6, 21.01], [-9.27, 0.04, 22.81], [-9.28, 3.11, 22.76], [-10.83, 2.5, 23.58], [-10.78, 0.68, 23.71], [-6.21, 4.84, 6.89], [-6.2, 3.09, 6.69], [-7.75, 2.5, 7.46], [-7.76, 0.6, 7.52], [-7.76, 4.95, 9.37], [-7.76, 3.06, 9.33], [-9.31, 2.49, 10.21], [-9.31, 0.59, 10.22], [-6.2, 4.96, 12.01], [-6.2, 3.07, 12.01], [-7.75, 2.48, 12.91], [-7.75, 0.58, 12.91], [-7.75, 4.96, 14.7], [-7.75, 3.07, 14.7], [-9.3, 2.48, 15.59], [-9.3, 0.58, 15.59], [-6.2, 4.96, 17.38], [-6.2, 3.07, 17.38], [-7.75, 2.48, 18.28], [-7.75, 0.58, 18.28], [-7.77, 4.96, 20.07], [-7.76, 3.07, 20.06], [-9.31, 2.49, 20.96], [-9.31, 0.59, 20.97], [-6.21, 4.92, 22.71], [-6.16, 3.03, 22.67], [-7.7, 2.4, 23.46], [-7.7, 0.59, 23.61], [-3.1, 4.84, 6.89], [-3.1, 3.09, 6.69], [-4.65, 2.5, 7.46], [-4.65, 0.6, 7.52], [-4.65, 4.95, 9.37], [-4.65, 3.06, 9.33], [-6.2, 2.49, 10.21], [-6.2, 0.59, 10.22], [-3.1, 4.96, 12.01], [-3.1, 3.07, 12.01], [-4.65, 2.48, 12.91], [-4.65, 0.58, 12.91], [-4.65, 4.96, 14.7], [-4.65, 3.07, 14.7], [-6.2, 2.48, 15.59], [-6.2, 0.58, 15.59], [-3.1, 4.96, 17.38], [-3.1, 3.07, 17.38], [-4.65, 2.48, 18.28], [-4.65, 0.58, 18.28], [-4.65, 4.95, 20.07], [-4.64, 3.06, 20.05], [-6.2, 2.45, 20.91], [-6.2, 0.56, 20.91], [-3.16, 4.93, 22.82], [-3.13, 3.03, 22.73], [-4.67, 2.31, 23.53], [-4.72, 0.49, 23.62], [-0.0, 4.84, 6.89], [-0.0, 3.09, 6.69], [-1.55, 2.5, 7.46], [-1.55, 0.6, 7.52], [-1.55, 4.95, 9.37], [-1.55, 3.06, 9.33], [-3.1, 2.49, 10.21], [-3.1, 0.59, 10.22], [0.0, 4.96, 12.01], [0.0, 3.07, 12.01], [-1.55, 2.48, 12.91], [-1.55, 0.58, 12.91], [-1.55, 4.96, 14.7], [-1.55, 3.07, 14.7], [-3.1, 2.48, 15.59], [-3.1, 0.58, 15.59], [0.0, 4.96, 17.38], [0.0, 3.07, 17.38], [-1.55, 2.48, 18.28], [-1.55, 0.58, 18.28], [-1.55, 4.97, 20.09], [-1.55, 3.06, 20.07], [-3.12, 2.45, 20.92], [-3.1, 0.56, 20.98], [-15.51, 0.02, 22.86], [-0.04, 3.08, 22.78], [-1.61, 2.36, 23.41], [-1.6, 0.58, 23.73], [-12.41, 4.84, 6.89], [-12.41, 3.09, 6.69], [-13.96, 2.5, 7.46], [-13.96, 0.6, 7.52], [-13.96, 4.95, 9.37], [-13.96, 3.06, 9.33], [-0.0, 2.49, 10.21], [-0.0, 0.59, 10.22], [-12.41, 4.96, 12.01], [-12.41, 3.07, 12.01], [-13.96, 2.48, 12.91], [-13.96, 0.58, 12.91], [-13.96, 4.96, 14.7], [-13.96, 3.07, 14.7], [-15.51, 2.48, 15.59], [-15.51, 0.58, 15.59], [-12.41, 4.96, 17.38], [-12.41, 3.07, 17.38], [-13.96, 2.48, 18.28], [-13.96, 0.58, 18.28], [-13.95, 0.01, 20.1], [-13.96, 3.08, 20.08], [-15.51, 2.48, 20.95], [-0.01, 0.58, 21.01], [-12.37, 0.06, 22.87], [-12.41, 3.11, 22.8], [-13.97, 2.44, 23.56], [-13.95, 0.62, 23.69], [-7.68, 4.07, 43.71], [-11.51, 2.67, 43.56], [-6.73, 3.54, 43.07], [-10.89, 4.77, 43.07], [-8.76, 1.05, 42.91], [-12.59, 1.08, 42.83], [-6.6, 2.24, 43.02], [-10.79, 3.48, 42.92], [-5.89, 4.29, 42.4], [-9.89, 3.02, 42.09], [-12.3, 1.56, 40.91], [-8.44, 0.24, 40.76], [-11.39, 1.03, 40.16], [-7.77, 2.29, 40.2], [-13.44, 3.54, 40.16], [-9.55, 3.51, 40.15], [-11.31, 4.72, 40.07], [-7.69, 1.02, 40.05], [-10.61, 1.79, 39.49], [-6.84, 0.49, 39.25], [-9.23, 4.02, 38.19], [-13.08, 2.7, 37.96], [-8.36, 3.49, 37.38], [-12.54, 4.75, 37.3], [-10.38, 1.0, 37.29], [-6.5, 1.0, 37.29], [-8.23, 2.21, 37.29], [-12.39, 3.47, 37.21], [-7.68, 4.26, 36.62], [-11.53, 2.95, 36.4], [-6.17, 1.53, 35.35], [-10.03, 0.21, 35.12], [-13.06, 1.0, 34.54], [-9.48, 2.26, 34.45], [-7.32, 3.48, 34.45], [-11.2, 3.48, 34.45], [-12.92, 4.7, 34.44], [-9.33, 0.99, 34.36], [-12.38, 1.78, 33.78], [-8.47, 0.46, 33.55], [-10.87, 4.02, 32.5], [-6.97, 2.7, 32.27], [-10.0, 3.49, 31.7], [-6.42, 4.75, 31.61], [-12.02, 1.0, 31.6], [-8.14, 1.0, 31.6], [-9.86, 2.21, 31.6], [-6.27, 3.47, 31.52], [-9.32, 4.26, 30.93], [-13.16, 2.95, 30.71], [-7.78, 1.54, 29.65], [-11.9, 0.19, 29.45], [-6.95, 1.03, 28.81], [-11.04, 2.19, 28.95], [-8.96, 3.41, 28.75], [-12.79, 3.41, 28.84], [-6.83, 4.72, 28.7], [-11.04, 0.9, 28.79], [-6.27, 1.81, 28.03], [-10.2, 0.32, 28.04], [-12.26, 3.77, 26.93], [-8.86, 2.06, 26.51], [-11.68, 2.9, 26.19], [-8.5, 4.25, 26.46], [-13.82, 0.44, 26.11], [-10.18, 0.43, 25.87], [-11.84, 1.65, 26.3], [-8.26, 3.07, 26.05], [-10.9, 3.37, 25.25], [-7.3, 2.94, 25.18], [-15.43, 4.07, 43.71], [-3.76, 2.67, 43.56], [-14.49, 3.54, 43.07], [-3.13, 4.77, 43.07], [-1.01, 1.05, 42.91], [-4.83, 1.08, 42.83], [-14.36, 2.24, 43.02], [-3.04, 3.48, 42.92], [-13.64, 4.29, 42.4], [-2.14, 3.02, 42.09], [-4.55, 1.56, 40.91], [-0.69, 0.24, 40.76], [-3.64, 1.03, 40.16], [-0.02, 2.29, 40.2], [-5.68, 3.54, 40.16], [-1.79, 3.51, 40.15], [-3.55, 4.72, 40.07], [-15.45, 1.02, 40.05], [-2.85, 1.79, 39.49], [-14.59, 0.49, 39.25], [-1.47, 4.02, 38.19], [-5.33, 2.7, 37.96], [-0.61, 3.49, 37.38], [-4.78, 4.75, 37.3], [-2.63, 1.0, 37.29], [-14.26, 1.0, 37.29], [-0.47, 2.21, 37.29], [-4.64, 3.47, 37.21], [-15.43, 4.26, 36.62], [-3.77, 2.95, 36.4], [-13.92, 1.53, 35.35], [-2.27, 0.21, 35.12], [-5.31, 1.0, 34.54], [-1.72, 2.26, 34.45], [-15.08, 3.48, 34.45], [-3.45, 3.48, 34.45], [-5.17, 4.7, 34.44], [-1.58, 0.99, 34.36], [-4.62, 1.78, 33.78], [-0.71, 0.46, 33.55], [-3.11, 4.02, 32.5], [-14.72, 2.7, 32.27], [-2.25, 3.49, 31.7], [-14.17, 4.75, 31.61], [-4.26, 1.0, 31.6], [-0.39, 1.0, 31.6], [-2.11, 2.21, 31.6], [-14.03, 3.47, 31.52], [-1.56, 4.26, 30.93], [-5.41, 2.95, 30.71], [-0.1, 1.51, 29.65], [-3.95, 0.26, 29.34], [-14.72, 1.04, 28.85], [-3.35, 2.3, 28.65], [-1.22, 3.47, 28.73], [-5.12, 3.51, 28.72], [-14.6, 4.74, 28.7], [-3.22, 1.02, 28.6], [-14.0, 1.84, 28.15], [-2.32, 0.48, 27.85], [-4.72, 4.18, 26.8], [-0.43, 1.84, 26.13], [-4.07, 3.46, 25.97], [-0.3, 4.04, 26.44], [-6.41, 0.58, 25.76], [-1.81, 0.35, 25.83], [-4.68, 2.51, 25.34], [-15.36, 2.95, 25.96], [-2.84, 3.63, 25.72], [-14.23, 3.0, 25.32]], "largest_force_eV_per_A": 0.218}, "notes_on_the_results": {"warnings": ["In the slab of CaMgC₂O₆, the elements' potentials have shifted from the bulk's by amounts that differ by 0.41 eV, and their mean places its edges."]}, "run_times": ["structure search with the learned potential PET-MAD and D3 (280 atoms): 1,192 s on 16 vCPUs (AMD EPYC).", "r²SCAN+rVV10 potentials and edges of a bulk crystal in our DFT code, 2 runs (4 to 10 atoms): 4 to 6 s each on 16 vCPUs (AMD EPYC).", "HSE06 band edges of a bulk crystal in our DFT code, 2 runs (4 to 10 atoms): 7 to 8 s each on 16 vCPUs (Intel Xeon).", "r²SCAN+rVV10 relaxation of a slab in our DFT code, 3 runs (140 to 280 atoms): 72 to 1,520 s each on 16 vCPUs (AMD EPYC, Intel Xeon).", "r²SCAN+rVV10 single point of a slab in our DFT code, 3 runs (140 to 280 atoms): 33 to 230 s each on 16 vCPUs (AMD EPYC, Intel Xeon)."]}